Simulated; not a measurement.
{"series": "Bi at the Σ5 (210)[001] symmetric tilt boundary of fcc metals", "what_changes": "the host", "about": "These values are gathered from the members' own records, and the series may have further members that aren't given here. A pair of members is compared in the methods that have both. The methods disagree on it if two put it in opposite orders, each by more than any stated margin, and it's otherwise too close to tell if one is within that margin. Signs are counted likewise. A percentage is null where the mean size is within the margin. Agreement between methods doesn't show that they're right.", "quantities": [{"quantity": "segregation energy, in eV: the guest's lowest form at the boundary less its lowest in the bulk, so negative where it's bound", "methods_and_checks": [{"for": ["Al", "Cu"], "about": "r²SCAN relaxations, from a learned potential's search, with the other methods as single points on those structures, scaled to their own lattices. They're at 0 K, with one guest in a small periodic cell. In our tests on 14 cases in metals, twice the area moved the lowest segregation energy by 0.04 eV on average (6% of the mean size, and at most 0.20 eV), and the change in the work of separation by 0.05 eV on average (5% of the mean size, and at most 0.39 eV). Harder searches on other potentials found a form over 0.05 eV lower, in the bulk or at the boundary, in none of 40 random cases, and on the faces in 1 of 40. This sort missed its lab check, of segregation energies in metals. Differences between guests' enthalpies in one metal were off by 0.43 eV, or 139% of their measured size. The median of three of our higher-energy boundaries stood for a polycrystal. Ours is the lowest site's energy at 0 K, while a measurement is made hot, and averages over many sites."}, {"for": ["Ni"], "about": "In our tests on 14 cases in metals, twice the area moved the lowest segregation energy by 0.04 eV on average (6% of the mean size, and at most 0.20 eV), and the change in the work of separation by 0.05 eV on average (5% of the mean size, and at most 0.39 eV). Harder searches on other potentials found a form over 0.05 eV lower, in the bulk or at the boundary, in none of 40 random cases, and on the faces in 1 of 40. This sort missed its lab check, of segregation energies in metals. Differences between guests' enthalpies in one metal were off by 0.43 eV, or 139% of their measured size. The median of three of our higher-energy boundaries stood for a polycrystal. Ours is the lowest site's energy at 0 K, while a measurement is made hot, and averages over many sites."}], "members": [{"member": "Al", "r²SCAN": -1.4, "PBEsol": -1.11, "RPBE": -1.12}, {"member": "Ni"}, {"member": "Cu", "r²SCAN": -1.33, "PBEsol": -1.32, "RPBE": -1.12}]}, {"quantity": "change in the ideal work of separation, in eV for each guest, when the boundary is parted into two free faces, with the guest in its lowest form on or just under either face", "methods_and_checks": [{"for": ["Al", "Cu"], "about": "r²SCAN relaxations, from a learned potential's search, with the other methods as single points on those structures, scaled to their own lattices. They're at 0 K, with one guest in a small periodic cell. In our tests on 14 cases in metals, twice the area moved the lowest segregation energy by 0.04 eV on average (6% of the mean size, and at most 0.20 eV), and the change in the work of separation by 0.05 eV on average (5% of the mean size, and at most 0.39 eV). Harder searches on other potentials found a form over 0.05 eV lower, in the bulk or at the boundary, in none of 40 random cases, and on the faces in 1 of 40. This sort passed its lab check, of the sign of a guest's effect on cohesion in metals. Most of those measurements are loose, and the size of the change is unchecked."}, {"for": ["Ni"], "about": "In our tests on 14 cases in metals, twice the area moved the lowest segregation energy by 0.04 eV on average (6% of the mean size, and at most 0.20 eV), and the change in the work of separation by 0.05 eV on average (5% of the mean size, and at most 0.39 eV). Harder searches on other potentials found a form over 0.05 eV lower, in the bulk or at the boundary, in none of 40 random cases, and on the faces in 1 of 40. This sort passed its lab check, of the sign of a guest's effect on cohesion in metals. Most of those measurements are loose, and the size of the change is unchecked."}], "members": [{"member": "Al", "r²SCAN": -1.32, "PBEsol": -0.99, "RPBE": -1.14}, {"member": "Ni"}, {"member": "Cu", "r²SCAN": -1.96, "PBEsol": -1.77, "RPBE": -1.53}]}]}